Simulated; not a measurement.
{"formula": "YPdF7", "space_group": "P2_1/c", "property": "effective masses", "method": {"name": "r²SCAN without spin–orbit coupling or phonons, as the bare bands' conductivity masses, averaged over each edge's carriers at 300 K", "program": "The DFT code and BoltzTraP2 26.3.1"}, "notes": ["A carrier's mass is the harmonic mean over directions.", "The distance to the next band is the least at one k-point, among the states within 0.1 eV of the edge.", "Coordinates of k are in the reciprocal axes of the conventional cell.", "The remaining notes are on the crystal's structure and ground state.", "In our tests on compounds of Rh, Ir, Pd, Pt or Au with oxygen or a halogen, the gap in r²SCAN was typically 30 to 50% narrower than HSE06's, which may itself be too wide."], "caution": "Some of these results are doubtful; see the notes after them.", "values": {"electron_mass_mₑ": 5.8, "electron_masses_by_direction_mₑ": {"at 8° from c": 2.8, "at 8° from the normal to the bc plane": 11, "along b": 13}, "electron_density_of_states_mass_mₑ": 10, "effective_density_of_conduction_states_at_300_K_per_cm3": 8.1e+20, "conduction_bottom_at": "near k = (0.5, 0.43, 0)", "distance_to_the_next_conduction_band_eV": 0.0, "hole_mass_mₑ": 6.5, "hole_masses_by_direction_mₑ": {"at 16° from the normal to the bc plane": 4.1, "along b": 7.9, "at 16° from c": 11}, "hole_density_of_states_mass_mₑ": 12, "effective_density_of_valence_states_at_300_K_per_cm3": 9.9e+20, "valence_top_at": "near k = (0.5, 0.43, 0)", "distance_to_the_next_valence_band_eV": 0.0}, "structure": {"cell": {"a": 8.732, "b": 5.404, "c": 11.793, "beta": 117.67}, "sites": [["Y", "4e", 0.1871, 0.2371, 0.264], ["Pd", "4e", 0.272, 0.7412, 0.0427], ["F", "4e", 0.0259, 0.7471, 0.9517], ["F", "4e", 0.0345, 0.5983, 0.7307], ["F", "4e", 0.2563, 0.5581, 0.1759], ["F", "4e", 0.277, 0.0378, 0.1323], ["F", "4e", 0.2746, 0.0626, 0.4601], ["F", "4e", 0.2945, 0.5703, 0.4144], ["F", "4e", 0.4813, 0.2231, 0.3615]], "relaxed_in": "r²SCAN", "starting_structure": "a guess, made by putting other elements into another crystal's structure, and relaxing or resizing it with learned potentials"}, "ground_state": {"method": "r²SCAN", "program": "dft", "energy_above_hull_meV_per_atom": 0, "magnetic_order": "none"}, "notes_on_the_results": {"notes": ["Two bands meet at the conduction bottom, to within 5 meV.", "With spin–orbit coupling the valence top is at Γ, so the holes' masses may differ from these.", "The gap of these bands, 2.36 eV, is well under HSE06's with spin–orbit coupling, 4.09, so their edges may be other states than the real ones, or have other shapes."], "on_the_method": {"known_error": "We have no test on bands as narrow as its electrons' and holes', whose masses depend strongly on the functional, and whose real carriers often hop as small polarons."}}, "run_times": {"this_property": ["r²SCAN single point with band energies, 5 runs (36 atoms, 24 k-points): from 18 s (bands at 39 k-points) to 93 s (bands at 320 k-points) on 16 vCPUs, summing to 4.5 min.", "r²SCAN single point with band energies (36 atoms, 24 k-points, bands at 1 k-point): 19 s on 4 vCPUs (AMD EPYC).", "BoltzTraP2, band interpolation and Boltzmann transport (36 atoms, 20 bands, 511 irreducible k-points): 7 s on 4 vCPUs (AMD EPYC).", "Together these used 73 vCPU-minutes."]}}